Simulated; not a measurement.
{"formula": "AgGaSnTe4", "space_group": "I-4", "property": "Raman spectrum", "method": {"name": "harmonic modes at Γ, from force constants by displacements in r²SCAN+rVV10, and Born charges and Raman tensors by perturbation theory in r²SCAN, with Placzek's formula for a powder's areas at 532 nm and 300 K, off resonance", "program": "The DFT code, with our own scripts for the modes, their symmetries and their areas", "known_error": "In our tests on 40 insulators, half of 110 measured Raman lines were met within 1.4%, and nine in ten within 7%; the line of largest area was the one that is measured strongest in 8 of 10 crystals (whose spectra we took from memory), and no efficiency was set against a measured one."}, "notes": ["Strongest means of largest area. Widths aren't calculated, and a narrow line may stand taller.", "Only a few kinds of bond are examined in naming a mode's motion, so it may also stretch others.", "Stability away from Γ wasn't calculated.", "The values leave out spin–orbit coupling.", "The remaining notes are on the crystal's structure and ground state.", "r²SCAN+rVV10 puts Cu's and Ag's filled d levels too high, so such a compound's gap is typically 0.6 to 1.1 eV too narrow, and can close.", "With spin–orbit coupling a gap in r²SCAN+rVV10 is usually too narrow, so it needn't be nearer the real one than the gap without."], "caution": "Some of these results are doubtful; see the notes after them.", "structure": {"cell": {"a": 6.221, "c": 11.883}, "sites": [["Ag", "2a", 0, 0, 0], ["Ga", "2c", 0, 0.5, 0.25], ["Sn", "2b", 0, 0, 0.5], ["Te", "8g", 0.2374, 0.2626, 0.6422]], "relaxed_in": "r²SCAN+rVV10", "starting_structure": "a guess, made by putting other elements into another crystal's structure, and relaxing or resizing it with learned potentials"}, "values": {"lines_allowed_by_symmetry": 13, "strongest_line_cm-1": 126, "strongest_line_percent_of_area": 31, "strongest_line_efficiency_1e-9_per_cm_per_sr": 26000, "total_efficiency_1e-9_per_cm_per_sr": 86000, "lines": [{"frequency_cm-1": 43, "symmetry": "E", "area_percent_of_strongest": null, "kinetic_energy_and_motion": "Te 58%, Ag 33%"}, {"frequency_cm-1": 59, "symmetry": "B", "area_percent_of_strongest": 2, "kinetic_energy_and_motion": "Ag 40%, Te 37%, Sn 20%"}, {"frequency_cm-1": 64, "symmetry": "E", "area_percent_of_strongest": 69, "kinetic_energy_and_motion": "Te 55%, Sn 26%"}, {"frequency_cm-1": 89, "symmetry": "B", "area_percent_of_strongest": 5, "kinetic_energy_and_motion": "Te 73%, Ga 23%"}, {"frequency_cm-1": 97, "symmetry": "A", "area_percent_of_strongest": 54, "kinetic_energy_and_motion": "Te 100%"}, {"frequency_cm-1": 121, "symmetry": "E", "area_percent_of_strongest": 11, "kinetic_energy_and_motion": "Te 52%, Ag 45%; stretches Ag–Te"}, {"frequency_cm-1": 126, "symmetry": "A", "area_percent_of_strongest": 100, "kinetic_energy_and_motion": "Te 100%"}, {"frequency_cm-1": 132, "symmetry": "B", "area_percent_of_strongest": 15, "kinetic_energy_and_motion": "Te 48%, Ag 44%; stretches Ag–Te"}, {"frequency_cm-1": 138, "symmetry": "A", "area_percent_of_strongest": 53, "kinetic_energy_and_motion": "Te 100%"}, {"frequency_cm-1": 169, "symmetry": "B", "area_percent_of_strongest": 3, "kinetic_energy_and_motion": "Ga 60%, Te 39%; stretches Ga–Te"}, {"frequency_cm-1": 179, "symmetry": "E", "area_percent_of_strongest": 7, "kinetic_energy_and_motion": "Sn 52%, Te 46%"}, {"frequency_cm-1": 195, "symmetry": "B", "area_percent_of_strongest": 3, "kinetic_energy_and_motion": "Sn 55%, Te 40%"}, {"frequency_cm-1": 205, "symmetry": "E", "area_percent_of_strongest": 5, "kinetic_energy_and_motion": "Ga 71%, Te 26%; stretches Ga–Te"}], "optical_modes_by_where_symmetry_allows_them": {"Raman": "3A", "Raman and infrared": "5B + 5E"}, "mean_electronic_permittivity": 10.53}, "ground_state": {"method": "r²SCAN+rVV10", "program": "dft", "energy_above_hull_meV_per_atom": 11, "magnetic_order": "none"}, "notes_on_the_results": {"notes": ["Its lines under 50 cm⁻¹ aren't counted among the strongest, in the shares or in the efficiencies. They lie close to the laser's own line, and their areas go nearly as the inverse square of an unsure frequency. As calculated, and in percent of the strongest line above 50 cm⁻¹, the area is 81 at 43 cm⁻¹.", "The line at 64 cm⁻¹ is 69% as strong as the strongest, so the calculation's error could make them change places.", "In the vibration at 126 cm⁻¹, with the largest move of an atom taken as 0.1 Å, the first-order changes of length include +0.05 Å for Ga–Te (2.64 Å long), −0.09 Å for Ag–Te (2.78 Å long) and +0.05 Å for Sn–Te (2.78 Å long).", "With a least direct gap of only 1.06 eV in r²SCAN+rVV10, the Raman strengths are rough, and in our test a gap of 1.2 eV gave ZnO the wrong strongest line. They grow fast as a gap narrows, so any error in the gap shows in them, and a laser of 2.33 eV that is near the real gap, or above it, gives other strengths, by resonance.", "Polar modes are given at their transverse frequencies, with only the Raman area that is scattered within about 15 cm⁻¹ of those. Their longitudinal and oblique waves scatter at other frequencies, up to 212 cm⁻¹, and are left out of the lines, the total and the shares."]}, "run_times": {"this_property": ["r²SCAN+rVV10 finite-difference Γ-point phonons with their ground state (7 atoms, 5×5×5 k-mesh): 67 s on 16 vCPUs (AMD EPYC).", "r²SCAN DFPT permittivity and Born charges with their ground state (7 atoms, 5×5×5 k-mesh, 7×7×7 k-mesh for the density and further k-points of its own for the field's response): 85 s on 16 vCPUs (AMD EPYC).", "r²SCAN DFPT Raman tensors and χ⁽²⁾ with their ground state (7 atoms, 4×4×4 k-mesh, 8×8×8 k-mesh for the density and further k-points of its own for the field's response): 5.5 min on 16 vCPUs (AMD EPYC).", "Together these used 2.1 vCPU-hours."]}}